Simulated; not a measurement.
{"material": "P6/mmm CoSn(10-10) on Cmcm KCuO₂(110)", "family": "metals on semiconductors and insulators", "design": {"substrate": "KCuO2", "film": "CoSn", "fit": 1}, "method": "One abrupt interface between two stoichiometric slabs in vacuum, at 0 K, with the film strained to the substrate. Indices are on the axes of each space group's standard setting. Each crystal was relaxed beforehand in r²SCAN+rVV10 in VASP. The learned potential PET-MAD ranked its faces and endings, and with D3 chose the arrangement, and but for magnetic metals and some other magnets set the film's thinning and inner displacements and each slab's far face, which DFT holds as they are. r²SCAN+rVV10 in our DFT code (PAW, 480 eV, dipole correction) relaxed up to 6 Å on each side of the interface, and the same atoms of each slab alone, for up to three pairs of endings. The values are those of the pair with the highest work of separation less the cost of its two cuts, which is the potential's less what the bare slabs gain in DFT. Band edges are those of the unstrained bulk crystals in HSE06, plus any spin–orbit shift from r²SCAN in VASP, lined up by the atoms' potentials in each slab's middle, and followed to the interface along any field there.", "check_against_measurements": {"summary": "The barriers were compared with published measurements on 249 pairs, whatever face was measured and with a pair's two barriers related by its measured gap, and were 0.45 eV off for electrons and 0.53 for holes (root mean square), with the largest misses on wide gaps. Their differences between two substrates under one metal beat predicting none, though for electrons only narrowly without the gaps of over 5 eV, but those between two metals on one substrate didn't: they were 0.44 eV off against 0.38, though 70% of those measured at 0.2 eV or more had the right sign. The works were compared with those of 62 pairs, mostly from liquid drops on ceramics or glass and then raised by 28% (the median by which the solid metals' calculated surface energies exceed their liquids' measured surface tensions), and were 0.76 J/m² too high on average, most of all on nitrides, SiC and diamond, and their differences were worse than predicting none (1.04 against 0.54 J/m²). The dipole is unchecked. Where two metals' barriers were calculated to differ by 0.65 eV or more, the measured difference was typically a third of that, so a ranking of metals is the calculation's, and may not hold in real contacts. The 25 electron barriers that were calculated at 0.6 eV or less, with 1.5 eV or more for holes, were 0.5 eV too low on average. About a fifth of the library was added after this comparison: most of its magnets, ordered alloys and semimetals, every crystal of over 24 atoms, and those with Pr, Nd or a noble gas. Eleven electron barriers with those metals, seven of them Cr's, were then 0.77 eV off, or 0.43 without Cr on BN, which was 2.2 eV too low. Three more were stopped unfinished.", "properties": {"electron barrier": {"bar": "missed, with an error in a change of substrate of 0.63 eV, against a bar of 0.40 and 1.31 for predicting no change", "least_change_taken_as_resolved": "0.65 eV"}, "hole barrier": {"bar": "missed, with an error in a change of substrate of 0.80 eV, against a bar of 0.40 and 1.71 for predicting no change", "least_change_taken_as_resolved": "0.8 eV"}}, "failed": {"a barrier's change between two metals on one substrate": "an error of 0.44 eV, against a bar of 0.40 and 0.38 for predicting no change", "work of separation": "an error in a change of 1.04 J/m², against a bar of 0.45 and 0.54 for predicting no change"}}, "known_limit": "Against measurements of liquid metals on crystals with a gap, this method's works of separation did worse than predicting no change. They are those of ideal, clean faces, and can be many times the measured ones, above all on diamond, SiC and nitrides. Our DFT code often warns that a k-mesh, which is shifted off Γ, lacks the crystal's symmetry. For 107 bulk crystals with that warning, the HSE06 gaps were within 0.1 eV of VASP's. Its effect on the slabs is untested.", "warnings": ["CoSn is taken to have no magnetic order, and so has no spin here, whether or not r²SCAN would give it a moment.", "Nothing tests how far the two crystals would react in time, or whether this interface could be grown. Other faces, endings or oxygen contents can give very different values."], "caution": "Some of these results are doubtful; see the notes after them.", "substrate": {"formula": "KCuO2", "space_group": "Cmcm", "lattice_lengths_A": [4.301, 11.591, 5.406], "face": "(110)", "cells_in_the_ending": 1, "outer_planes_before_relaxing": "K, O₂ at 0.8 Å, Cu₂ at 1.2 Å, O₂ at 1.6 Å", "on_the_relaxed_bare_face": "each element's outermost atom lies at a depth of 0.0 Å for K, 0.9 Å for O and 1.1 Å for Cu", "hse06_gap_eV": 2.94, "r2scan_rvv10_gap_without_spin_orbit_coupling_eV": 1.23, "spin_orbit_coupling_included": true, "bare_ionisation_energy_eV": 5.12, "bare_electron_affinity_eV": 2.18}, "film": {"formula": "CoSn", "space_group": "P6/mmm", "lattice_lengths_A": [5.231, 5.231, 4.174], "face": "(10-10)", "cells_in_the_ending": 1, "outer_planes_before_relaxing": "Sn, Co₂ at 0.8 Å, Sn at 1.5 Å", "on_the_relaxed_bare_face": "each element's outermost atom lies at a depth of 0.0 Å for Sn and 0.8 Å for Co", "note": "The lattice lengths are the unstrained crystal's, and the bare levels the strained film's.", "bare_work_function_eV": 4.29}, "fit": "3 cells of CoSn(10-10) on 2 of KCuO₂(110), with [1-210] along [001], in 66.8 Å² and 150 atoms; the film is strained by +3.4% and −1.3% in the plane and −0.6% along its normal", "values": {"electron_barrier_eV": 0.55, "hole_barrier_eV": 2.4, "work_of_separation_J_per_m2": 0.6, "shortest_distance_across_A": 2.25, "interface_dipole_eV": 1.56}, "standard_errors": {"electron_barrier_eV": 0.2, "hole_barrier_eV": 0.2, "interface_dipole_eV": 0.2}, "definitions": {"electron_barrier_eV": "The substrate's conduction edge less the Fermi level.", "hole_barrier_eV": "The Fermi level less the substrate's valence edge.", "work_of_separation_J_per_m2": "The energy to part the interface into two relaxed slabs, with the film still strained.", "shortest_distance_across_A": "The shortest distance between an atom of the substrate and one of the film.", "interface_dipole_eV": "How far joining raises the film's levels against the substrate's, from where a common vacuum level puts them.", "standard_errors": "Rough allowances for tied endings, a field in a slab, charge in r²SCAN's bands or a semimetal's gap on the k-mesh. They aren't statistical, and leave out the method's own error."}, "search": ["the learned potential PET-MAD, with D3's dispersion, relaxed 32 placings of 2 pairs of endings, and has a work of separation of 0.69 J/m² for this one", "KCuO₂ ends, before relaxing and in one cell of its face, in K, O₂ at 0.8 Å, Cu₂ at 1.2 Å, O₂ at 1.6 Å", "CoSn ends, before relaxing and in one cell of its face, in Sn, Co₂ at 0.8 Å, Sn at 1.5 Å"], "other_endings": [], "bonding": "shortest distance across 2.25 Å (Sn–O, the film's atom first); contacts within 1.17 times their covalent radii and 0.7 Å of both atoms' shortest: Sn–O 6.0 per nm² at 2.25–2.28 Å, Sn–Cu 1.5 per nm² at 2.77 Å, Co–K 6.0 per nm² at 3.37–3.40 Å, Sn–K 6.0 per nm² at 3.58–3.64 Å", "structure": {"cell_A": [[5.406, 0.0, 0.0], [0.0, 12.363, 0.0], [0.0, 0.0, 50.4]], "symbols": "K O O Cu Cu O O K K O O Cu Cu O O K K O O Cu Cu O O K K O O Cu Cu O O K K O O Cu Cu O O K K O O Cu Cu O O K K O O Cu Cu O O K K O O Cu Cu O O K K O O Cu Cu O O K K O O Cu Cu O O K K O O Cu Cu O O K K O O Cu Cu O O K Co Sn Sn Co Co Sn Co Sn Sn Co Co Sn Co Sn Sn Co Co Sn Co Sn Sn Co Co Sn Co Sn Sn Co Co Sn Co Sn Sn Co Co Sn Co Sn Sn Co Co Sn Co Sn Sn Co Co Sn Co Sn Sn Co Co Sn", "substrate_atoms": 96, "positions_from_the_learned_potential_A": [[4.06, 0.86, 7.11], [2.69, 5.05, 8.0], [0.02, 5.05, 8.0], [4.06, 3.89, 8.25], [1.35, 3.85, 8.25], [2.72, 2.69, 8.54], [5.4, 2.68, 8.53], [1.35, 0.64, 9.56], [4.06, 2.69, 11.12], [2.68, 0.6, 11.98], [0.03, 0.6, 11.98], [4.05, 5.66, 12.39], [1.35, 5.6, 12.42], [2.73, 4.48, 12.83], [5.38, 4.48, 12.83], [1.35, 2.37, 13.62], [4.05, 4.21, 15.23], [2.68, 2.09, 16.01], [0.03, 2.09, 16.01], [4.05, 0.97, 16.43], [1.35, 0.92, 16.45], [2.73, 5.98, 16.86], [5.38, 5.98, 16.86], [1.35, 3.86, 17.65], [4.05, 5.7, 19.26], [2.68, 3.59, 20.04], [0.03, 3.59, 20.04], [4.05, 2.47, 20.46], [1.35, 2.41, 20.48], [2.73, 1.29, 20.9], [5.38, 1.29, 20.9], [1.35, 5.36, 21.68], [4.05, 1.02, 23.29], [2.68, 5.08, 24.08], [0.03, 5.08, 24.08], [4.05, 3.96, 24.49], [1.35, 3.91, 24.51], [2.73, 2.81, 24.95], [5.38, 2.81, 24.95], [1.35, 0.7, 25.46], [4.04, 2.69, 27.24], [2.65, 0.5, 27.71], [0.01, 0.49, 27.7], [4.04, 5.53, 28.85], [1.33, 5.48, 28.98], [2.77, 4.29, 29.38], [5.31, 4.29, 29.39], [1.32, 2.19, 29.29], [4.06, 7.04, 7.11], [2.69, 11.23, 8.0], [0.02, 11.23, 8.0], [4.06, 10.07, 8.25], [1.35, 10.03, 8.25], [2.72, 8.87, 8.54], [5.4, 8.87, 8.53], [1.35, 6.82, 9.56], [4.06, 8.87, 11.12], [2.68, 6.78, 11.98], [0.03, 6.78, 11.98], [4.05, 11.84, 12.39], [1.35, 11.78, 12.42], [2.73, 10.66, 12.83], [5.38, 10.66, 12.83], [1.35, 8.55, 13.62], [4.05, 10.39, 15.23], [2.68, 8.27, 16.01], [0.03, 8.27, 16.01], [4.05, 7.15, 16.43], [1.35, 7.1, 16.45], [2.73, 12.16, 16.86], [5.38, 12.16, 16.86], [1.35, 10.04, 17.65], [4.05, 11.89, 19.26], [2.68, 9.77, 20.04], [0.03, 9.77, 20.04], [4.05, 8.65, 20.46], [1.35, 8.59, 20.48], [2.73, 7.48, 20.9], [5.38, 7.48, 20.9], [1.35, 11.54, 21.68], [4.05, 7.2, 23.29], [2.68, 11.27, 24.08], [0.03, 11.27, 24.08], [4.05, 10.15, 24.49], [1.35, 10.09, 24.51], [2.72, 8.99, 25.0], [5.38, 8.99, 25.0], [1.35, 6.8, 25.79], [4.05, 8.76, 27.34], [2.68, 6.65, 28.41], [5.4, 6.65, 28.4], [4.03, 11.89, 28.34], [1.33, 11.83, 28.46], [2.75, 10.9, 29.21], [5.31, 10.89, 29.21], [1.33, 8.69, 29.43], [1.33, 1.22, 43.29], [4.03, 1.21, 43.28], [1.32, 3.28, 41.96], [2.64, 1.23, 41.08], [0.0, 1.22, 41.08], [4.03, 3.29, 40.39], [4.03, 1.23, 38.86], [1.32, 1.22, 38.85], [4.03, 3.29, 37.35], [5.38, 1.23, 36.62], [2.68, 1.23, 36.62], [1.33, 3.27, 35.83], [1.32, 1.21, 34.28], [4.03, 1.21, 34.41], [1.32, 3.25, 32.7], [2.85, 1.23, 32.17], [5.2, 1.23, 32.17], [4.03, 3.44, 31.08], [1.33, 5.34, 43.29], [4.03, 5.33, 43.28], [1.32, 7.4, 41.96], [2.64, 5.35, 41.08], [0.0, 5.34, 41.08], [4.03, 7.41, 40.39], [4.03, 5.35, 38.86], [1.32, 5.34, 38.85], [4.03, 7.41, 37.35], [5.38, 5.35, 36.62], [2.68, 5.35, 36.62], [1.33, 7.41, 35.84], [1.32, 5.32, 34.35], [4.03, 5.3, 34.45], [1.32, 7.42, 32.78], [2.75, 5.35, 32.31], [5.31, 5.35, 32.3], [4.03, 7.39, 31.42], [1.33, 9.47, 43.29], [4.03, 9.45, 43.28], [1.32, 11.53, 41.96], [2.64, 9.47, 41.08], [0.0, 9.47, 41.08], [4.03, 11.53, 40.39], [4.03, 9.47, 38.86], [1.32, 9.46, 38.85], [4.03, 11.53, 37.35], [5.38, 9.47, 36.62], [2.68, 9.47, 36.62], [1.33, 11.54, 35.83], [1.32, 9.51, 34.33], [4.03, 9.51, 34.46], [1.32, 11.56, 32.63], [2.78, 9.45, 32.31], [5.27, 9.46, 32.3], [4.02, 11.38, 31.07]], "relaxed_positions_A": [[4.06, 0.86, 7.11], [2.69, 5.05, 8.0], [0.02, 5.05, 8.0], [4.06, 3.89, 8.25], [1.35, 3.85, 8.25], [2.72, 2.69, 8.54], [5.4, 2.68, 8.53], [1.35, 0.64, 9.56], [4.06, 2.69, 11.12], [2.68, 0.6, 11.98], [0.03, 0.6, 11.98], [4.05, 5.66, 12.39], [1.35, 5.6, 12.42], [2.73, 4.48, 12.83], [5.38, 4.48, 12.83], [1.35, 2.37, 13.62], [4.05, 4.21, 15.23], [2.68, 2.09, 16.01], [0.03, 2.09, 16.01], [4.05, 0.97, 16.43], [1.35, 0.92, 16.45], [2.73, 5.98, 16.86], [5.38, 5.98, 16.86], [1.35, 3.86, 17.65], [4.05, 5.7, 19.26], [2.68, 3.59, 20.04], [0.03, 3.59, 20.04], [4.05, 2.47, 20.46], [1.35, 2.41, 20.48], [2.73, 1.29, 20.9], [5.38, 1.29, 20.9], [1.35, 5.36, 21.68], [4.05, 1.02, 23.29], [2.68, 5.08, 24.08], [0.03, 5.08, 24.08], [4.05, 3.96, 24.49], [1.35, 3.91, 24.51], [2.73, 2.81, 24.93], [5.38, 2.81, 24.93], [1.35, 0.69, 25.49], [4.04, 2.65, 27.26], [2.67, 0.45, 27.7], [0.0, 0.45, 27.7], [4.04, 5.48, 28.8], [1.33, 5.45, 28.94], [2.79, 4.25, 29.38], [5.29, 4.25, 29.38], [1.33, 2.16, 29.28], [4.06, 7.04, 7.11], [2.69, 11.23, 8.0], [0.02, 11.23, 8.0], [4.06, 10.07, 8.25], [1.35, 10.03, 8.25], [2.72, 8.87, 8.54], [5.4, 8.87, 8.53], [1.35, 6.82, 9.56], [4.06, 8.87, 11.12], [2.68, 6.78, 11.98], [0.03, 6.78, 11.98], [4.05, 11.84, 12.39], [1.35, 11.78, 12.42], [2.73, 10.66, 12.83], [5.38, 10.66, 12.83], [1.35, 8.55, 13.62], [4.05, 10.39, 15.23], [2.68, 8.27, 16.01], [0.03, 8.27, 16.01], [4.05, 7.15, 16.43], [1.35, 7.1, 16.45], [2.73, 12.16, 16.86], [5.38, 12.16, 16.86], [1.35, 10.04, 17.65], [4.05, 11.89, 19.26], [2.68, 9.77, 20.04], [0.03, 9.77, 20.04], [4.05, 8.65, 20.46], [1.35, 8.59, 20.48], [2.73, 7.48, 20.9], [5.38, 7.48, 20.9], [1.35, 11.54, 21.68], [4.05, 7.2, 23.29], [2.68, 11.27, 24.08], [0.03, 11.27, 24.08], [4.05, 10.15, 24.49], [1.35, 10.09, 24.51], [2.73, 8.99, 24.98], [5.38, 8.99, 24.98], [1.35, 6.79, 25.83], [4.05, 8.73, 27.37], [2.69, 6.6, 28.33], [5.38, 6.6, 28.33], [4.04, 11.86, 28.37], [1.33, 11.81, 28.5], [2.76, 10.89, 29.3], [5.31, 10.89, 29.3], [1.33, 8.66, 29.4], [1.33, 1.24, 43.29], [4.03, 1.22, 43.28], [1.33, 3.3, 41.95], [2.64, 1.24, 41.07], [0.01, 1.24, 41.07], [4.03, 3.3, 40.39], [4.03, 1.24, 38.86], [1.33, 1.23, 38.84], [4.04, 3.3, 37.35], [5.38, 1.24, 36.62], [2.68, 1.24, 36.62], [1.33, 3.28, 35.82], [1.33, 1.23, 34.28], [4.03, 1.24, 34.42], [1.33, 3.26, 32.68], [2.87, 1.25, 32.18], [5.2, 1.25, 32.17], [4.03, 3.47, 31.08], [1.33, 5.36, 43.29], [4.03, 5.35, 43.28], [1.33, 7.42, 41.95], [2.64, 5.36, 41.07], [0.01, 5.36, 41.07], [4.03, 7.42, 40.39], [4.03, 5.36, 38.86], [1.33, 5.35, 38.84], [4.04, 7.42, 37.35], [5.38, 5.36, 36.62], [2.68, 5.36, 36.62], [1.33, 7.42, 35.84], [1.33, 5.34, 34.34], [4.03, 5.32, 34.46], [1.33, 7.43, 32.78], [2.77, 5.37, 32.32], [5.29, 5.37, 32.32], [4.03, 7.4, 31.48], [1.33, 9.48, 43.29], [4.03, 9.47, 43.28], [1.33, 11.54, 41.95], [2.64, 9.48, 41.07], [0.01, 9.48, 41.07], [4.03, 11.54, 40.39], [4.03, 9.48, 38.86], [1.33, 9.47, 38.84], [4.04, 11.54, 37.35], [5.38, 9.48, 36.62], [2.68, 9.48, 36.62], [1.33, 11.56, 35.81], [1.33, 9.51, 34.32], [4.03, 9.53, 34.48], [1.33, 11.59, 32.61], [2.8, 9.48, 32.32], [5.26, 9.48, 32.32], [4.03, 11.42, 31.11]], "largest_force_eV_per_A": 0.016}, "notes_on_the_results": {"warnings": ["The Fermi level has reached r²SCAN's own conduction band, whose carriers hold it back, so the barriers are less sure. The edges are read just behind the relaxed atoms."]}, "run_times": ["structure search with the learned potential PET-MAD and D3 (150 atoms): 250 s on 16 vCPUs (Intel Xeon).", "r²SCAN+rVV10 potentials and edges of a bulk crystal in our DFT code (8 atoms): 5 s on 16 vCPUs (AMD EPYC).", "HSE06 band edges of a bulk crystal in our DFT code (8 atoms): 12 s on 16 vCPUs (AMD EPYC).", "r²SCAN+rVV10 relaxation of a slab in our DFT code, 3 runs (54 to 150 atoms): 90 to 807 s each on 16 vCPUs (AMD EPYC, Intel Xeon).", "r²SCAN+rVV10 single point of a slab in our DFT code (150 atoms): 482 s on 60 vCPUs (Intel Xeon).", "r²SCAN+rVV10 single point of a slab in our DFT code, 2 runs (54 to 96 atoms): 127 to 129 s each on 16 vCPUs (AMD EPYC, Intel Xeon)."]}